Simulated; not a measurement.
{"series": "Adsorption of compounds of C on hydroxylated wurtzite ZnO(0001), with 5.6 bridging OH per nm²", "what_changes": "the ligands", "about": "These values are gathered from the members' own records, and the series may have further members that aren't given here. A pair of members is compared in the methods that have both. The methods disagree on it if two put it in opposite orders, each by more than any stated margin, and it's otherwise too close to tell if one is within that margin. Signs are counted likewise. A percentage is null where the mean size is within the margin. Agreement between methods doesn't show that they're right.", "quantities": [{"quantity": "adsorption energy, in eV", "methods_and_checks": ["Plane-wave PAW DFT, with one adsorbate in a periodic slab's cell. A learned potential proposed the poses, r²SCAN+rVV10 relaxed the best, and the other functionals took its lowest structure, which they relaxed again on metals and left as it was elsewhere, so another form may be lower in them. Each value is for the lowest structure found in which the adsorbate stays whole, counted from the clean slab and the free adsorbate, and is negative for binding. A member that reacted in every start, or in effect in its lowest structure, is missing. Reactions weren't searched for and no barrier was calculated, so a member with no remark on a lower product may be only metastable too. Members can also differ in their cell, as each one's coverage shows, and unlike surfaces in their slab's thickness and in how fully they're ended."], "members": [{"member": "CH4", "note": "0.9 per nm²; no bond to the surface; its class is unchecked against measurements", "r²SCAN+rVV10": -0.24, "rev-vdW-DF2": -0.14, "RPBE-D3": -0.27, "HSE06-D3": -0.23, "ωB97M-V": -0.24}, {"member": "CHF3", "note": "0.9 per nm²; no bond to the surface, with 1 Zn–O bond of the slab opened; its class is unchecked against measurements", "r²SCAN+rVV10": -0.42, "rev-vdW-DF2": -0.3, "RPBE-D3": -0.38, "HSE06-D3": -0.34, "ωB97M-V": -0.4}, {"member": "CF4", "note": "0.9 per nm²; no bond to the surface; its class is unchecked against measurements", "r²SCAN+rVV10": -0.32, "rev-vdW-DF2": -0.17, "RPBE-D3": -0.15, "HSE06-D3": -0.19, "ωB97M-V": -0.3}], "agreement": {"margin": 0.05, "all methods": {"on_each_member's_sign": {"agree": 3, "disagree": 0}, "on_each_pair's_order": {"agree": 2, "disagree": 1}}, "rev-vdW-DF2 against r²SCAN+rVV10": {"on_each_member's_sign": {"agree": 3, "disagree": 0}, "on_each_pair's_order": {"agree": 2, "disagree": 0, "too_close_to_tell": 1}, "mean_difference": 0.123, "mean_absolute_difference_as_percent_of_the_mean_size": 37.8, "mean_absolute_difference_in_changes_between_members_as_percent_of_their_mean_size": 27.8}, "RPBE-D3 against r²SCAN+rVV10": {"on_each_member's_sign": {"agree": 3, "disagree": 0}, "on_each_pair's_order": {"agree": 2, "disagree": 1}, "mean_difference": 0.06, "mean_absolute_difference_as_percent_of_the_mean_size": 24.5, "mean_absolute_difference_in_changes_between_members_as_percent_of_their_mean_size": 111.1}, "HSE06-D3 against r²SCAN+rVV10": {"on_each_member's_sign": {"agree": 3, "disagree": 0}, "on_each_pair's_order": {"agree": 2, "disagree": 0, "too_close_to_tell": 1}, "mean_difference": 0.0733, "mean_absolute_difference_as_percent_of_the_mean_size": 22.4, "mean_absolute_difference_in_changes_between_members_as_percent_of_their_mean_size": 66.7}, "ωB97M-V against r²SCAN+rVV10": {"on_each_member's_sign": {"agree": 3, "disagree": 0}, "on_each_pair's_order": {"agree": 3, "disagree": 0}, "mean_difference": 0.0133, "mean_absolute_difference_as_percent_of_the_mean_size": 4.1, "mean_absolute_difference_in_changes_between_members_as_percent_of_their_mean_size": 11.1}}}]}